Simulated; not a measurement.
{"material": "Pnma NiSi(111) on P6₃/mmc InGaO₃(10-10)", "family": "metals on semiconductors and insulators", "design": {"substrate": "InGaO3", "film": "NiSi", "fit": 1}, "method": "One abrupt interface between two stoichiometric slabs in vacuum, at 0 K, with the film strained to the substrate. Indices are on the axes of each space group's standard setting. Each crystal was relaxed beforehand in r²SCAN+rVV10 in VASP. The learned potential PET-MAD ranked its faces and endings, and with D3 chose the arrangement, and but for magnetic metals and some other magnets set the film's thinning and inner displacements and each slab's far face, which DFT holds as they are. r²SCAN+rVV10 in our DFT code (PAW, 480 eV, dipole correction) relaxed up to 6 Å on each side of the interface, and the same atoms of each slab alone, for up to three pairs of endings. The values are those of the pair with the highest work of separation less the cost of its two cuts, which is the potential's less what the bare slabs gain in DFT. Band edges are those of the unstrained bulk crystals in HSE06, plus any spin–orbit shift from r²SCAN in VASP, lined up by the atoms' potentials in each slab's middle, and followed to the interface along any field there.", "check_against_measurements": {"summary": "The barriers were compared with published measurements on 249 pairs, whatever face was measured and with a pair's two barriers related by its measured gap, and were 0.45 eV off for electrons and 0.53 for holes (root mean square), with the largest misses on wide gaps. Their differences between two substrates under one metal beat predicting none, though for electrons only narrowly without the gaps of over 5 eV, but those between two metals on one substrate didn't: they were 0.44 eV off against 0.38, though 70% of those measured at 0.2 eV or more had the right sign. The works were compared with those of 62 pairs, mostly from liquid drops on ceramics or glass and then raised by 28% (the median by which the solid metals' calculated surface energies exceed their liquids' measured surface tensions), and were 0.76 J/m² too high on average, most of all on nitrides, SiC and diamond, and their differences were worse than predicting none (1.04 against 0.54 J/m²). The dipole is unchecked. Where two metals' barriers were calculated to differ by 0.65 eV or more, the measured difference was typically a third of that, so a ranking of metals is the calculation's, and may not hold in real contacts. The 25 electron barriers that were calculated at 0.6 eV or less, with 1.5 eV or more for holes, were 0.5 eV too low on average. About a fifth of the library was added after this comparison: most of its magnets, ordered alloys and semimetals, every crystal of over 24 atoms, and those with Pr, Nd or a noble gas. Eleven electron barriers with those metals, seven of them Cr's, were then 0.77 eV off, or 0.43 without Cr on BN, which was 2.2 eV too low. Three more were stopped unfinished.", "properties": {"electron barrier": {"bar": "missed, with an error in a change of substrate of 0.63 eV, against a bar of 0.40 and 1.31 for predicting no change", "least_change_taken_as_resolved": "0.65 eV"}, "hole barrier": {"bar": "missed, with an error in a change of substrate of 0.80 eV, against a bar of 0.40 and 1.71 for predicting no change", "least_change_taken_as_resolved": "0.8 eV"}}, "failed": {"a barrier's change between two metals on one substrate": "an error of 0.44 eV, against a bar of 0.40 and 0.38 for predicting no change", "work of separation": "an error in a change of 1.04 J/m², against a bar of 0.45 and 0.54 for predicting no change"}}, "known_limit": "Against measurements of liquid metals on crystals with a gap, this method's works of separation did worse than predicting no change. They are those of ideal, clean faces, and can be many times the measured ones, above all on diamond, SiC and nitrides.", "warnings": ["Nothing tests how far the two crystals would react in time, or whether this interface could be grown. Other faces, endings or oxygen contents can give very different values."], "caution": "Some of these results are doubtful; see the notes after them.", "substrate": {"formula": "InGaO3", "space_group": "P6_3/mmc", "lattice_lengths_A": [3.322, 3.322, 12.027], "face": "(10-10)", "cells_in_the_ending": 1, "outer_planes_before_relaxing": "GaO₂, In₂O₂ at 1.0 Å, GaO₂ at 1.9 Å, GaO₂ at 2.9 Å", "on_the_relaxed_bare_face": "each element's outermost atom lies at a depth of 0.0 Å for O, 0.3 Å for Ga and 1.0 Å for In", "hse06_gap_eV": 3.3, "r2scan_rvv10_gap_without_spin_orbit_coupling_eV": 2.19, "spin_orbit_coupling_included": true, "bare_ionisation_energy_eV": 7.44, "bare_electron_affinity_eV": 4.15}, "film": {"formula": "NiSi", "space_group": "Pnma", "lattice_lengths_A": [5.109, 3.329, 5.567], "face": "(111)", "cells_in_the_ending": 1, "outer_planes_before_relaxing": "Ni₂, NiSi at 1.1 Å, NiSi₂ at 1.4 Å, Si at 1.8 Å", "on_the_relaxed_bare_face": "each element's outermost atom lies at a depth of 0.0 Å for Ni and 0.6 Å for Si", "note": "The lattice lengths are the unstrained crystal's, and the bare levels the strained film's.", "bare_work_function_eV": 4.64}, "fit": "2 cells of NiSi(111) on 2 of InGaO₃(10-10), with [01-1] along [1-210], in 79.9 Å² and 220 atoms; the film is strained by +3.4% and +1.8% in the plane and −1.2% along its normal", "values": {"electron_barrier_eV": 0.14, "hole_barrier_eV": 3.16, "work_of_separation_J_per_m2": 1.85, "shortest_distance_across_A": 1.68, "interface_dipole_eV": 0.35}, "standard_errors": {"electron_barrier_eV": 0.2, "hole_barrier_eV": 0.2, "interface_dipole_eV": 0.2}, "definitions": {"electron_barrier_eV": "The substrate's conduction edge less the Fermi level.", "hole_barrier_eV": "The Fermi level less the substrate's valence edge.", "work_of_separation_J_per_m2": "The energy to part the interface into two relaxed slabs, with the film still strained.", "shortest_distance_across_A": "The shortest distance between an atom of the substrate and one of the film.", "interface_dipole_eV": "How far joining raises the film's levels against the substrate's, from where a common vacuum level puts them.", "standard_errors": "Rough allowances for tied endings, a field in a slab, charge in r²SCAN's bands or a semimetal's gap on the k-mesh. They aren't statistical, and leave out the method's own error."}, "search": ["the learned potential PET-MAD, with D3's dispersion, relaxed 30 placings of 3 pairs of endings, and has a work of separation of 2.06 J/m² for this one", "InGaO₃ ends, before relaxing and in one cell of its face, in GaO₂, In₂O₂ at 1.0 Å, GaO₂ at 1.9 Å, GaO₂ at 2.9 Å", "NiSi ends, before relaxing and in one cell of its face, in Ni₂, NiSi at 1.1 Å, NiSi₂ at 1.4 Å, Si at 1.8 Å"], "other_endings": ["in the same DFT with NiSi ending in NiSi, NiSi₂ at 0.4 Å, Si at 0.8 Å, Ni₂ at 1.6 Å, which ranks 0.18 J/m² behind: electron barrier 0.26 eV, hole barrier 3.04 eV, dipole +0.39 eV and work of separation 1.67 J/m², with a bare work function of 4.80 eV for NiSi and Si–O nearest across (its joined cell's furthest atom, of Si, moved 0.69 Å; less sure, for charge in r²SCAN's own bands)", "in the same DFT with NiSi ending in Ni, NiSi at 0.8 Å, NiSi₂ at 1.2 Å, Si at 1.5 Å (the cut goes through a plane of Ni₂, and leaves it partly filled, with Ni), which ranks 0.22 J/m² behind: electron barrier 0.29 eV, hole barrier 3.00 eV, dipole +0.39 eV and work of separation 1.54 J/m², with a bare work function of 4.83 eV for NiSi and Si–O nearest across (its joined cell's furthest atom, of Ni, moved 1.49 Å; less sure, for charge in r²SCAN's own bands and a rearranged joined cell)"], "bonding": "shortest distance across 1.68 Å (Si–O, the film's atom first); contacts within 1.17 times their covalent radii and 0.7 Å of both atoms' shortest: Si–O 2.5 per nm² at 1.68–1.72 Å, Ni–O 3.8 per nm² at 1.92–2.11 Å, Ni–Ga 2.5 per nm² at 2.29–2.47 Å, Si–In 1.3 per nm² at 2.72 Å", "structure": {"cell_A": [[-6.643, 0.0, 0.0], [-3.322, -12.027, 0.0], [0.0, 0.0, 44.8]], "symbols": "Ga O O In In O O Ga O O Ga O O In In O O Ga O O Ga O O In In O O Ga O O Ga O O In In O O Ga O O Ga O O In In O O Ga O O Ga O O In In O O Ga O O Ga O O In In O O Ga O O Ga O O In In O O Ga O O Ga O O In In O O Ga O O Ga O O In In O O Ga O O Ga O O In In O O Ga O O Ga O O In In O O Ga O O Ga O O In In O O Ga O O Ga O O In In O O Ga O O Si Ni Si Si Ni Si Ni Ni Si Ni Si Si Ni Si Ni Ni Si Ni Si Si Ni Si Ni Ni Si Ni Si Si Ni Si Ni Ni Si Ni Si Si Ni Si Ni Ni Si Ni Si Si Ni Si Ni Ni Si Ni Si Si Ni Si Ni Ni Si Ni Si Si Ni Si Ni Ni Si Ni Si Si Ni Si Ni Ni Si Ni Si Si Ni Si Ni Ni", "substrate_atoms": 140, "positions_from_the_learned_potential_A": [[-4.98, -9.02, 7.09], [-4.98, -10.84, 6.75], [-4.98, -7.21, 6.74], [-6.64, -11.84, 7.79], [-6.64, -6.22, 7.78], [-6.64, -3.0, 7.88], [-6.64, -9.02, 7.98], [-4.98, -3.01, 8.63], [-4.98, -0.89, 8.62], [-4.98, -5.13, 8.61], [-6.64, -9.02, 9.87], [-6.64, -10.96, 9.79], [-6.64, -7.08, 9.79], [-1.66, -0.05, 10.66], [-4.98, -5.97, 10.66], [-4.98, -3.01, 10.6], [-4.98, -9.02, 10.72], [-6.64, -3.01, 11.58], [-6.64, -1.06, 11.62], [-6.64, -4.96, 11.62], [-4.98, -9.02, 12.59], [-4.98, -10.98, 12.59], [-4.98, -7.07, 12.59], [-3.32, 0.0, 13.54], [-6.64, -6.01, 13.54], [-6.64, -3.01, 13.54], [-6.64, -9.02, 13.54], [-4.98, -3.01, 14.5], [-4.98, -1.05, 14.5], [-4.98, -4.96, 14.5], [-6.64, -9.02, 15.46], [-6.64, -10.98, 15.46], [-6.64, -7.07, 15.46], [-1.66, 0.0, 16.42], [-4.98, -6.01, 16.42], [-4.98, -3.01, 16.42], [-4.98, -9.02, 16.42], [-3.32, -3.01, 17.38], [-3.32, -1.05, 17.38], [-3.32, -4.96, 17.38], [-4.98, -9.02, 18.34], [-4.98, -10.98, 18.34], [-4.98, -7.07, 18.34], [-3.32, 0.0, 19.3], [-6.64, -6.01, 19.3], [-6.64, -3.01, 19.3], [-6.64, -9.02, 19.3], [-4.98, -3.01, 20.26], [-4.98, -1.05, 20.26], [-4.98, -4.96, 20.26], [-6.64, -9.01, 21.19], [-6.64, -10.98, 21.21], [-6.64, -7.04, 21.25], [-1.66, -0.0, 22.12], [-4.98, -5.97, 22.18], [-5.0, -3.01, 22.2], [-4.98, -9.03, 22.16], [-3.32, -3.02, 23.14], [-3.32, -1.07, 23.08], [-3.32, -4.96, 23.24], [-5.0, -9.03, 24.06], [-5.07, -10.99, 24.04], [-4.96, -7.11, 24.11], [-3.33, -0.07, 24.93], [-6.66, -6.13, 25.05], [-6.64, -2.81, 25.1], [-6.67, -9.04, 24.98], [-4.99, -3.18, 26.0], [-4.99, -0.38, 26.23], [-5.04, -5.06, 25.91], [-8.3, -9.02, 7.09], [-8.3, -10.84, 6.75], [-8.3, -7.21, 6.74], [-3.32, -11.84, 7.79], [-3.32, -6.22, 7.78], [-3.32, -3.0, 7.88], [-3.32, -9.02, 7.98], [-1.66, -3.01, 8.63], [-1.66, -0.89, 8.62], [-1.66, -5.13, 8.61], [-3.32, -9.02, 9.87], [-3.32, -10.96, 9.79], [-3.32, -7.08, 9.79], [-4.98, -0.05, 10.66], [-1.66, -5.97, 10.66], [-1.66, -3.01, 10.6], [-8.3, -9.02, 10.72], [-3.32, -3.01, 11.58], [-3.32, -1.06, 11.62], [-3.32, -4.96, 11.62], [-8.3, -9.02, 12.59], [-8.3, -10.98, 12.59], [-8.3, -7.07, 12.59], [-6.64, 0.0, 13.54], [-3.32, -6.01, 13.54], [-3.32, -3.01, 13.54], [-3.32, -9.02, 13.54], [-1.66, -3.01, 14.5], [-1.66, -1.05, 14.5], [-1.66, -4.96, 14.5], [-3.32, -9.02, 15.46], [-3.32, -10.98, 15.46], [-3.32, -7.07, 15.46], [-4.98, 0.0, 16.42], [-8.3, -6.01, 16.42], [-1.66, -3.01, 16.42], [-8.3, -9.02, 16.42], [-6.64, -3.01, 17.38], [-6.64, -1.05, 17.38], [-6.64, -4.96, 17.38], [-8.3, -9.02, 18.34], [-8.3, -10.98, 18.34], [-8.3, -7.07, 18.34], [-6.64, 0.0, 19.3], [-3.32, -6.01, 19.3], [-3.32, -3.01, 19.3], [-3.32, -9.02, 19.3], [-1.66, -3.01, 20.26], [-1.66, -1.05, 20.26], [-1.66, -4.96, 20.26], [-3.33, -9.0, 21.19], [-3.32, -10.98, 21.22], [-3.33, -7.03, 21.25], [-4.99, -0.02, 22.11], [-1.66, -5.96, 22.17], [-1.65, -3.02, 22.19], [-8.3, -9.01, 22.13], [-6.65, -2.97, 23.17], [-6.65, -0.99, 23.19], [-6.64, -4.96, 23.21], [-8.3, -9.04, 24.02], [-8.22, -11.0, 23.99], [-8.33, -7.1, 24.08], [-3.32, -11.75, 24.97], [-3.31, -6.12, 25.11], [-3.32, -2.78, 25.1], [-3.3, -9.28, 24.97], [-1.65, -3.09, 26.13], [-1.65, -0.67, 26.16], [-1.6, -4.99, 25.95], [-1.27, -4.44, 38.06], [-5.9, -5.54, 37.93], [-4.78, -3.54, 37.97], [-6.07, -1.39, 37.96], [-3.25, -5.48, 37.69], [-2.95, -0.84, 37.64], [-2.77, -3.03, 36.89], [-6.71, -3.22, 36.53], [-6.52, -5.53, 35.79], [-6.18, -0.7, 35.68], [-3.19, -4.86, 35.48], [-4.72, -2.68, 35.52], [-3.44, -0.82, 35.31], [-1.45, -2.04, 35.18], [-1.21, -4.32, 34.38], [-5.14, -4.53, 34.16], [-6.53, -0.82, 33.42], [-4.56, -2.05, 33.23], [-8.18, -6.2, 33.08], [-3.17, -4.03, 33.04], [-1.82, -2.17, 32.89], [-6.48, -3.4, 32.7], [-6.23, -5.71, 31.95], [-3.49, -5.9, 31.71], [-4.98, -2.17, 30.89], [-3.01, -3.46, 30.73], [-1.68, -1.5, 30.65], [-1.53, -5.38, 30.54], [-6.98, -3.44, 30.55], [-4.98, -4.76, 30.27], [-6.38, -1.1, 29.33], [-3.58, -0.98, 29.44], [-3.22, -4.33, 28.55], [-7.89, -5.22, 28.13], [-6.5, -3.35, 28.29], [-1.74, -0.5, 27.86], [-5.19, -5.18, 27.99], [-3.32, -6.68, 27.8], [-4.51, -2.62, 28.17], [-1.84, -2.62, 28.53], [-6.26, -10.45, 38.06], [-4.24, -11.55, 37.93], [-3.12, -9.55, 37.97], [-4.41, -7.4, 37.96], [-8.23, -11.49, 37.69], [-7.93, -6.85, 37.64], [-7.76, -9.05, 36.89], [-5.04, -9.24, 36.53], [-4.86, -11.54, 35.79], [-4.52, -6.72, 35.68], [-8.17, -10.87, 35.48], [-3.06, -8.69, 35.52], [-8.42, -6.83, 35.31], [-6.43, -8.06, 35.18], [-6.2, -10.34, 34.38], [-3.48, -10.54, 34.16], [-4.87, -6.84, 33.42], [-2.9, -8.06, 33.23], [-3.2, -0.19, 33.08], [-8.15, -10.04, 33.04], [-6.8, -8.18, 32.89], [-4.82, -9.41, 32.7], [-4.54, -11.69, 32.01], [-8.44, -11.95, 31.7], [-3.24, -8.23, 31.0], [-7.9, -9.47, 30.73], [-6.59, -7.61, 30.67], [-6.45, -11.3, 30.71], [-5.09, -9.53, 30.43], [-3.18, -10.82, 30.33], [-4.65, -7.1, 29.62], [-8.52, -7.34, 29.38], [-8.28, -9.51, 28.36], [-6.35, -10.74, 28.48], [-4.92, -8.95, 28.12], [-6.54, -7.03, 28.19], [-3.62, -10.81, 28.2], [-4.95, -0.01, 27.87], [-3.08, -8.65, 26.84], [-6.74, -8.74, 26.83]], "relaxed_positions_A": [[-4.98, -9.02, 7.09], [-4.98, -10.84, 6.75], [-4.98, -7.21, 6.74], [-6.64, -11.84, 7.79], [-6.64, -6.22, 7.78], [-6.64, -3.0, 7.88], [-6.64, -9.02, 7.98], [-4.98, -3.01, 8.63], [-4.98, -0.89, 8.62], [-4.98, -5.13, 8.61], [-6.64, -9.02, 9.87], [-6.64, -10.96, 9.79], [-6.64, -7.08, 9.79], [-1.66, -0.05, 10.66], [-4.98, -5.97, 10.66], [-4.98, -3.01, 10.6], [-4.98, -9.02, 10.72], [-6.64, -3.01, 11.58], [-6.64, -1.06, 11.62], [-6.64, -4.96, 11.62], [-4.98, -9.02, 12.59], [-4.98, -10.98, 12.59], [-4.98, -7.07, 12.59], [-3.32, 0.0, 13.54], [-6.64, -6.01, 13.54], [-6.64, -3.01, 13.54], [-6.64, -9.02, 13.54], [-4.98, -3.01, 14.5], [-4.98, -1.05, 14.5], [-4.98, -4.96, 14.5], [-6.64, -9.02, 15.46], [-6.64, -10.98, 15.46], [-6.64, -7.07, 15.46], [-1.66, 0.0, 16.42], [-4.98, -6.01, 16.42], [-4.98, -3.01, 16.42], [-4.98, -9.02, 16.42], [-3.32, -3.01, 17.38], [-3.32, -1.05, 17.38], [-3.32, -4.96, 17.38], [-4.98, -9.02, 18.34], [-4.98, -10.98, 18.34], [-4.98, -7.07, 18.34], [-3.32, 0.0, 19.3], [-6.64, -6.01, 19.3], [-6.64, -3.01, 19.3], [-6.64, -9.02, 19.3], [-4.98, -3.01, 20.26], [-4.98, -1.05, 20.26], [-4.98, -4.96, 20.26], [-6.64, -9.01, 21.2], [-6.64, -10.98, 21.19], [-6.64, -7.04, 21.24], [-1.66, -0.0, 22.13], [-4.99, -5.98, 22.21], [-5.0, -3.01, 22.18], [-4.98, -9.03, 22.15], [-3.32, -3.02, 23.14], [-3.32, -1.07, 23.08], [-3.32, -4.96, 23.23], [-4.99, -9.03, 24.07], [-5.05, -10.99, 24.02], [-4.96, -7.12, 24.09], [-3.33, -0.01, 24.94], [-6.67, -6.18, 25.11], [-6.63, -2.8, 25.08], [-6.67, -9.11, 24.96], [-4.99, -3.19, 25.96], [-4.99, -0.36, 26.24], [-5.04, -5.06, 25.91], [-8.3, -9.02, 7.09], [-8.3, -10.84, 6.75], [-8.3, -7.21, 6.74], [-3.32, -11.84, 7.79], [-3.32, -6.22, 7.78], [-3.32, -3.0, 7.88], [-3.32, -9.02, 7.98], [-1.66, -3.01, 8.63], [-1.66, -0.89, 8.62], [-1.66, -5.13, 8.61], [-3.32, -9.02, 9.87], [-3.32, -10.96, 9.79], [-3.32, -7.08, 9.79], [-4.98, -0.05, 10.66], [-1.66, -5.97, 10.66], [-1.66, -3.01, 10.6], [-8.3, -9.02, 10.72], [-3.32, -3.01, 11.58], [-3.32, -1.06, 11.62], [-3.32, -4.96, 11.62], [-8.3, -9.02, 12.59], [-8.3, -10.98, 12.59], [-8.3, -7.07, 12.59], [-6.64, 0.0, 13.54], [-3.32, -6.01, 13.54], [-3.32, -3.01, 13.54], [-3.32, -9.02, 13.54], [-1.66, -3.01, 14.5], [-1.66, -1.05, 14.5], [-1.66, -4.96, 14.5], [-3.32, -9.02, 15.46], [-3.32, -10.98, 15.46], [-3.32, -7.07, 15.46], [-4.98, 0.0, 16.42], [-8.3, -6.01, 16.42], [-1.66, -3.01, 16.42], [-8.3, -9.02, 16.42], [-6.64, -3.01, 17.38], [-6.64, -1.05, 17.38], [-6.64, -4.96, 17.38], [-8.3, -9.02, 18.34], [-8.3, -10.98, 18.34], [-8.3, -7.07, 18.34], [-6.64, 0.0, 19.3], [-3.32, -6.01, 19.3], [-3.32, -3.01, 19.3], [-3.32, -9.02, 19.3], [-1.66, -3.01, 20.26], [-1.66, -1.05, 20.26], [-1.66, -4.96, 20.26], [-3.33, -9.0, 21.2], [-3.32, -10.97, 21.19], [-3.33, -7.03, 21.24], [-4.99, -0.02, 22.12], [-1.66, -5.97, 22.2], [-1.65, -3.03, 22.18], [-8.31, -9.02, 22.12], [-6.65, -2.98, 23.17], [-6.66, -1.0, 23.17], [-6.64, -4.96, 23.22], [-8.3, -9.05, 24.02], [-8.25, -11.01, 23.97], [-8.33, -7.12, 24.07], [-3.33, -11.74, 25.0], [-3.3, -6.12, 25.14], [-3.33, -2.79, 25.07], [-3.3, -9.3, 24.97], [-1.65, -3.08, 26.12], [-1.67, -0.72, 26.12], [-1.6, -4.97, 25.95], [-1.29, -4.4, 38.09], [-5.92, -5.5, 37.96], [-4.8, -3.49, 37.99], [-6.09, -1.34, 37.99], [-3.27, -5.44, 37.72], [-2.97, -0.8, 37.67], [-2.79, -2.99, 36.92], [-6.73, -3.18, 36.56], [-6.54, -5.49, 35.82], [-6.2, -0.66, 35.71], [-3.21, -4.82, 35.51], [-4.74, -2.64, 35.55], [-3.46, -0.78, 35.33], [-1.47, -2.0, 35.2], [-1.23, -4.28, 34.41], [-5.16, -4.49, 34.18], [-6.55, -0.78, 33.45], [-4.58, -2.01, 33.26], [-8.2, -6.16, 33.11], [-3.19, -3.99, 33.07], [-1.84, -2.13, 32.92], [-6.5, -3.36, 32.73], [-6.24, -5.68, 31.97], [-3.51, -5.87, 31.74], [-4.98, -2.15, 30.91], [-3.02, -3.42, 30.75], [-1.65, -1.46, 30.65], [-1.54, -5.37, 30.57], [-6.97, -3.44, 30.56], [-4.98, -4.74, 30.29], [-6.36, -1.1, 29.35], [-3.56, -1.0, 29.44], [-3.21, -4.29, 28.58], [-7.87, -5.15, 28.21], [-6.44, -3.29, 28.31], [-1.74, -0.49, 27.82], [-5.17, -5.15, 28.01], [-3.31, -6.68, 27.81], [-4.46, -2.57, 28.1], [-1.81, -2.59, 28.53], [-6.28, -10.41, 38.09], [-4.26, -11.51, 37.96], [-3.14, -9.51, 37.99], [-4.43, -7.36, 37.99], [-8.25, -11.45, 37.72], [-7.95, -6.81, 37.67], [-7.78, -9.01, 36.92], [-5.06, -9.19, 36.56], [-4.88, -11.5, 35.82], [-4.54, -6.68, 35.71], [-8.19, -10.83, 35.51], [-3.08, -8.65, 35.55], [-8.44, -6.79, 35.33], [-6.45, -8.02, 35.2], [-6.22, -10.3, 34.41], [-3.5, -10.5, 34.18], [-4.89, -6.79, 33.45], [-2.92, -8.02, 33.26], [-3.22, -0.15, 33.11], [-8.17, -10.0, 33.07], [-6.82, -8.14, 32.92], [-4.84, -9.37, 32.73], [-4.56, -11.65, 32.04], [-8.46, -11.91, 31.73], [-3.25, -8.21, 31.01], [-7.9, -9.44, 30.76], [-6.58, -7.6, 30.69], [-6.46, -11.29, 30.71], [-5.1, -9.52, 30.44], [-3.17, -10.8, 30.34], [-4.65, -7.06, 29.64], [-8.51, -7.33, 29.39], [-8.28, -9.53, 28.36], [-6.33, -10.75, 28.45], [-4.93, -8.95, 28.1], [-6.53, -6.98, 28.18], [-3.64, -10.82, 28.22], [-4.94, 0.03, 27.88], [-3.06, -8.65, 26.85], [-6.76, -8.67, 26.83]], "largest_force_eV_per_A": 0.027}, "notes_on_the_results": {"warnings": ["The Fermi level has reached r²SCAN's own conduction band, whose carriers hold it back, so the barriers are less sure. The edges are read just behind the relaxed atoms.", "The joined cell has rearranged, moving an atom of Ni in NiSi by 1.7 Å, and another search could end elsewhere.", "Alone, the slab of NiSi has rearranged, moving an atom of Ni by 1.9 Å, much as in the joined cell. Its bare levels are that slab's, and the work is measured against it."]}, "run_times": ["structure search with the learned potential PET-MAD and D3 (220 atoms): 526 s on 16 vCPUs (Intel Xeon).", "r²SCAN+rVV10 potentials and edges of a bulk crystal in our DFT code (10 atoms): 6 s on 16 vCPUs (AMD EPYC).", "HSE06 band edges of a bulk crystal in our DFT code (10 atoms): 8 s on 16 vCPUs (AMD EPYC).", "r²SCAN+rVV10 relaxation of a slab in our DFT code, 7 runs (80 to 220 atoms): 147 to 1,560 s each on 16 vCPUs (Intel Xeon).", "r²SCAN+rVV10 single point of a slab in our DFT code, 3 runs (220 atoms): 338 to 652 s each on 60 vCPUs (AMD EPYC, Intel Xeon).", "r²SCAN+rVV10 single point of a slab in our DFT code, 4 runs (80 to 140 atoms): 99 to 228 s each on 16 vCPUs (Intel Xeon)."]}